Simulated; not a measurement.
{"material": "I-42d AgInSe₂(101) on Fm-3m SrO(100)", "family": "junctions of semiconductors and insulators", "design": {"substrate": "SrO", "film": "AgInSe2", "fit": 1}, "method": "One abrupt interface between two stoichiometric slabs in vacuum, at 0 K, with the film strained to the substrate. Indices are on the axes of each space group's standard setting. Each crystal was relaxed beforehand in r²SCAN+rVV10 in VASP. The learned potential PET-MAD ranked its faces and endings, and with D3 chose the arrangement, and but for magnetic metals and some other magnets set the film's thinning and inner displacements and each slab's far face, which DFT holds as they are. r²SCAN+rVV10 in our DFT code (PAW, 480 eV, dipole correction) relaxed up to 6 Å on each side of the interface, and the same atoms of each slab alone, for up to three pairs of endings. The values are those of the pair with the highest work of separation less the cost of its two cuts, which is the potential's less what the bare slabs gain in DFT. Band edges are those of the unstrained bulk crystals in HSE06, plus any spin–orbit shift from r²SCAN in VASP, lined up by the atoms' potentials in each slab's middle, and followed to the interface along any field there.", "check_against_measurements": {"summary": "The valence offsets were compared with published measurements on 103 pairs, whatever face was measured, and the conduction offsets on 40, many of them derived from measured gaps. They were 0.91 and 0.93 eV off (root mean square). Half of the valence offsets were within 0.38 eV, but 19 missed by over 1 eV, and the worst by 3.9 eV. Sorted afterwards, those with a face that is said to be made neutral by a partly filled plane, or with a warning of a field, did no better than predicting no change, and those with a gap of over 6 eV were about 1.2 eV off. The work and the dipole are unchecked. About a fifth of the library was added after this comparison: most of its magnets, ordered alloys and semimetals, every crystal of over 24 atoms, and those with Pr, Nd or a noble gas.", "properties": {"valence offset": {"bar": "missed, with a mean error in a change of 0.92 eV, against a bar of 0.35 and 1.76 for predicting no change", "least_change_taken_as_resolved": "0.95 eV"}, "conduction offset": {"bar": "missed, with a mean error in a change of 0.70 eV, against a bar of 0.35 and 1.42 for predicting no change", "least_change_taken_as_resolved": "0.95 eV"}}}, "known_limit": "Our DFT code often warns that a k-mesh, which is shifted off Γ, lacks the crystal's symmetry. For 107 bulk crystals with that warning, the HSE06 gaps were within 0.1 eV of VASP's. Its effect on the slabs is untested.", "warnings": ["Nothing tests how far the two crystals would react in time, or whether this interface could be grown. Other faces, endings or oxygen contents can give very different values."], "caution": "Some of these results are doubtful; see the notes after them.", "substrate": {"formula": "SrO", "space_group": "Fm-3m", "lattice_lengths_A": [5.149, 5.149, 5.149], "face": "(100)", "cells_in_the_ending": 1, "outer_planes_before_relaxing": "SrO, SrO at 2.6 Å", "on_the_relaxed_bare_face": "each element's outermost atom lies at a depth of 0.0 Å for Sr and 0.1 Å for O", "hse06_gap_eV": 4.77, "r2scan_rvv10_gap_without_spin_orbit_coupling_eV": 3.75, "spin_orbit_coupling_included": true, "bare_ionisation_energy_eV": 4.81, "bare_electron_affinity_eV": 0.04}, "film": {"formula": "AgInSe2", "space_group": "I-42d", "lattice_lengths_A": [6.128, 6.128, 11.779], "face": "(101)", "cells_in_the_ending": 1, "outer_planes_before_relaxing": "Ag, Se at 0.7 Å, Ag at 1.4 Å, Se at 2.1 Å", "on_the_relaxed_bare_face": "each element's outermost atom lies at a depth of 0.0 Å for Se, 0.7 Å for Ag and 2.3 Å for In", "note": "The lattice lengths are the unstrained crystal's, and the bare levels the strained film's.", "hse06_gap_eV": 0.88, "r2scan_rvv10_gap_without_spin_orbit_coupling_eV": 0.36, "spin_orbit_coupling_included": true, "bare_ionisation_energy_eV": 5.85, "bare_electron_affinity_eV": 4.97}, "fit": "3 cells of AgInSe₂(101) on 9 of SrO(100), with [13-1] along [011], in 119.3 Å² and 246 atoms; the film is strained by +1.7% and −3.8% in the plane and +1.4% along its normal", "values": {"valence_offset_eV": 0.7, "conduction_offset_eV": -3.2, "work_of_separation_J_per_m2": 0.48, "shortest_distance_across_A": 2.24, "interface_dipole_eV": 1.74, "alignment": "straddling (type I), with the lower conduction edge in AgInSe₂ and the higher valence edge in AgInSe₂"}, "standard_errors": {}, "definitions": {"valence_offset_eV": "The film's valence edge less the substrate's.", "conduction_offset_eV": "The film's conduction edge less the substrate's.", "work_of_separation_J_per_m2": "The energy to part the interface into two relaxed slabs, with the film still strained.", "shortest_distance_across_A": "The shortest distance between an atom of the substrate and one of the film.", "interface_dipole_eV": "How far joining raises the film's levels against the substrate's, from where a common vacuum level puts them."}, "search": ["the learned potential PET-MAD, with D3's dispersion, relaxed 32 placings of 2 pairs of endings, and has a work of separation of 0.52 J/m² for this one", "SrO ends, before relaxing and in one cell of its face, in SrO, SrO at 2.6 Å", "AgInSe₂ ends, before relaxing and in one cell of its face, in Ag, Se at 0.7 Å, Ag at 1.4 Å, Se at 2.1 Å"], "other_endings": ["in the same DFT with AgInSe₂ ending in Se, In at 0.7 Å, Se at 1.3 Å, In at 2.0 Å, which ranks 0.12 J/m² behind: valence offset +0.35 eV, conduction offset −3.54 eV, dipole +1.50 eV and work of separation 0.39 J/m², with a bare ionisation energy of 5.96 eV for AgInSe₂ and Se–O nearest across (its joined cell's furthest atom, of In, moved 1.06 Å; less sure, for a field in a slab)"], "bonding": "shortest distance across 2.24 Å (Ag–O, the film's atom first); contacts within 1.17 times their covalent radii and 0.7 Å of both atoms' shortest: Ag–O 2.5 per nm² at 2.24–2.26 Å, Se–Sr 5.0 per nm² at 3.03–3.66 Å", "structure": {"cell_A": [[-10.922, 0.0, 0.0], [-3.641, -10.922, 0.0], [0.0, 0.0, 57.6]], "symbols": "Sr O Sr O Sr O Sr O Sr O Sr O Sr O Sr O Sr O Sr O Sr O Sr O Sr O Sr O Sr O Sr O Sr O Sr O Sr O Sr O Sr O Sr O Sr O Sr O Sr O Sr O Sr O Sr O Sr O Sr O Sr O Sr O Sr O Sr O Sr O Sr O Sr O Sr O Sr O Sr O Sr O Sr O Sr O Sr O Sr O Sr O Sr O Sr O Sr O Sr O Sr O Sr O Sr O Sr O Sr O Sr O Sr O Sr O Sr O Sr O Sr O Sr O Sr O Se In Se In Se Ag Se Ag Se In Se In Se Ag Se Ag Se In Se In Se Ag Se Ag Se In Se In Se Ag Se Ag Se In Se In Se Ag Se Ag Se In Se In Se Ag Se Ag Se In Se In Se Ag Se Ag Se In Se In Se Ag Se Ag Se In Se In Se Ag Se Ag Se In Se In Se Ag Se Ag Se In Se In Se Ag Se Ag Se In Se In Se Ag Se Ag Se In Se In Se Ag Se Ag Se In Se In Se Ag Se Ag Se In Se In Se Ag Se Ag", "substrate_atoms": 126, "positions_from_the_learned_potential_A": [[-10.92, -7.28, 6.75], [-9.1, -5.47, 6.82], [-9.1, -5.46, 9.3], [-10.92, -7.28, 9.3], [-10.92, -7.28, 11.88], [-9.1, -5.46, 11.88], [-9.1, -5.46, 14.45], [-10.92, -7.28, 14.45], [-10.92, -7.28, 17.03], [-9.1, -5.46, 17.03], [-9.11, -5.47, 19.57], [-10.94, -7.27, 19.59], [-10.9, -7.34, 22.18], [-9.15, -5.51, 21.93], [-10.92, -3.64, 6.75], [-9.1, -1.82, 6.82], [-9.1, -1.82, 9.3], [-10.92, -3.64, 9.3], [-10.92, -3.64, 11.88], [-9.1, -1.82, 11.88], [-9.1, -1.82, 14.45], [-10.92, -3.64, 14.45], [-10.92, -3.64, 17.03], [-9.1, -1.82, 17.03], [-9.1, -1.81, 19.65], [-10.91, -3.64, 19.62], [-10.89, -3.67, 22.26], [-9.09, -1.79, 22.29], [-7.28, -7.28, 6.75], [-5.46, -5.47, 6.82], [-5.46, -5.46, 9.3], [-7.28, -7.28, 9.3], [-7.28, -7.28, 11.88], [-5.46, -5.46, 11.88], [-5.46, -5.46, 14.45], [-7.28, -7.28, 14.45], [-7.28, -7.28, 17.03], [-5.46, -5.46, 17.03], [-5.45, -5.46, 19.62], [-7.26, -7.3, 19.61], [-7.35, -7.21, 22.28], [-5.44, -5.46, 22.08], [-7.28, -3.64, 6.75], [-5.46, -1.82, 6.82], [-5.46, -1.82, 9.3], [-7.28, -3.64, 9.3], [-7.28, -3.64, 11.88], [-5.46, -1.82, 11.88], [-5.46, -1.82, 14.45], [-7.28, -3.64, 14.45], [-7.28, -3.64, 17.03], [-5.46, -1.82, 17.03], [-5.47, -1.83, 19.58], [-7.29, -3.62, 19.59], [-7.19, -3.67, 22.13], [-5.5, -1.83, 22.0], [-10.92, -10.92, 6.75], [-9.1, -9.11, 6.82], [-9.1, -9.1, 9.3], [-10.92, -10.92, 9.3], [-7.28, 0.0, 11.88], [-9.1, -9.1, 11.88], [-9.1, -9.1, 14.45], [-7.28, 0.0, 14.45], [-7.28, 0.0, 17.03], [-9.1, -9.1, 17.03], [-9.11, -9.08, 19.6], [-7.28, -0.02, 19.6], [-10.89, -10.88, 22.24], [-9.1, -9.08, 22.07], [-3.64, -7.28, 6.75], [-12.74, -5.47, 6.82], [-1.82, -5.46, 9.3], [-3.64, -7.28, 9.3], [-3.64, -7.28, 11.88], [-1.82, -5.46, 11.88], [-1.82, -5.46, 14.45], [-3.64, -7.28, 14.45], [-3.64, -7.28, 17.03], [-12.74, -5.46, 17.03], [-1.82, -5.45, 19.65], [-3.65, -7.28, 19.62], [-3.68, -7.28, 22.19], [-1.84, -5.44, 22.24], [-3.64, -3.64, 6.75], [-1.82, -1.82, 6.82], [-1.82, -1.82, 9.3], [-3.64, -3.64, 9.3], [-3.64, -3.64, 11.88], [-1.82, -1.82, 11.88], [-1.82, -1.82, 14.45], [-3.64, -3.64, 14.45], [-3.64, -3.64, 17.03], [-1.82, -1.82, 17.03], [-1.8, -1.84, 19.61], [-3.62, -3.65, 19.62], [-3.64, -3.54, 22.29], [-1.74, -1.85, 22.0], [-7.28, -10.92, 6.75], [-5.46, -9.11, 6.82], [-5.46, -9.1, 9.3], [-7.28, -10.92, 9.3], [-3.64, 0.0, 11.88], [-5.46, -9.1, 11.88], [-5.46, -9.1, 14.45], [-3.64, 0.0, 14.45], [-3.64, 0.0, 17.03], [-5.46, -9.1, 17.03], [-5.47, -9.1, 19.63], [-7.27, -10.9, 19.56], [-3.72, -0.02, 22.07], [-5.49, -9.11, 22.23], [-3.64, -10.92, 6.75], [-12.74, -9.11, 6.82], [-12.74, -9.1, 9.3], [-3.64, -10.92, 9.3], [0.0, 0.0, 11.88], [-12.74, -9.1, 11.88], [-12.74, -9.1, 14.45], [0.0, 0.0, 14.45], [0.0, 0.0, 17.03], [-12.74, -9.1, 17.03], [-12.74, -9.11, 19.58], [-0.0, -0.0, 19.62], [-14.56, -10.92, 22.24], [-12.71, -9.15, 21.94], [-9.66, -1.8, 50.85], [-8.74, -6.97, 49.54], [-10.91, -5.72, 50.0], [-10.61, -3.33, 49.04], [-11.68, -9.66, 48.14], [-6.57, -3.36, 47.79], [-9.09, -2.96, 46.93], [-9.0, -0.41, 46.33], [-10.13, -6.79, 45.5], [-10.01, -4.26, 44.89], [-11.14, -10.72, 44.18], [-6.11, -4.57, 43.49], [-8.5, -3.81, 42.83], [-8.27, -1.28, 42.15], [-9.48, -7.83, 41.4], [-9.31, -5.27, 40.8], [-6.83, -0.82, 39.99], [-11.56, -1.93, 39.38], [-7.84, -4.75, 38.67], [-7.67, -2.24, 37.98], [-10.05, -1.49, 37.32], [-8.61, -6.23, 36.64], [-11.03, -5.5, 35.89], [-10.86, -2.94, 35.29], [-7.17, -5.77, 34.48], [-7.05, -3.25, 33.87], [-9.39, -2.42, 33.16], [-12.86, -10.84, 32.47], [-10.38, -6.44, 31.81], [-10.16, -3.91, 31.13], [-11.37, -10.45, 30.38], [-6.35, -4.26, 29.78], [-8.73, -3.38, 29.01], [-8.57, -0.88, 28.34], [-9.69, -7.38, 27.69], [-9.55, -4.85, 27.07], [-7.18, -0.6, 26.12], [-11.01, -8.89, 26.14], [-8.54, -4.74, 24.74], [-8.73, -2.04, 24.52], [-8.44, -9.08, 50.85], [-3.89, -3.33, 49.54], [-6.06, -2.08, 50.0], [-9.39, -10.61, 49.04], [-6.82, -6.02, 48.14], [-5.36, -10.64, 47.79], [-7.88, -10.24, 46.93], [-7.79, -7.7, 46.33], [-5.28, -3.14, 45.5], [-5.16, -0.62, 44.89], [-6.28, -7.07, 44.18], [-1.26, -0.93, 43.49], [-3.64, -0.17, 42.83], [-7.06, -8.56, 42.15], [-4.62, -4.18, 41.4], [-4.46, -1.63, 40.8], [-5.62, -8.1, 39.99], [-10.35, -9.21, 39.38], [-2.98, -1.11, 38.67], [-6.45, -9.52, 37.98], [-8.83, -8.77, 37.32], [-3.75, -2.59, 36.64], [-6.18, -1.86, 35.89], [-9.65, -10.23, 35.29], [-2.31, -2.13, 34.48], [-5.83, -10.53, 33.87], [-8.17, -9.7, 33.16], [-8.0, -7.2, 32.47], [-5.53, -2.8, 31.81], [-5.3, -0.26, 31.13], [-6.51, -6.81, 30.38], [-1.49, -0.62, 29.78], [-7.54, -10.72, 28.94], [-7.33, -8.22, 28.35], [-4.92, -3.63, 27.62], [-4.67, -1.13, 26.85], [-5.85, -7.64, 26.26], [-6.35, -5.01, 26.02], [-3.14, -1.06, 24.83], [-5.82, -9.5, 24.47], [-3.59, -5.44, 50.85], [-13.6, -10.61, 49.54], [-4.84, -9.36, 50.0], [-4.54, -6.97, 49.04], [-1.97, -2.38, 48.14], [-11.42, -7.0, 47.79], [-3.03, -6.6, 46.93], [-2.93, -4.05, 46.33], [-4.07, -10.43, 45.5], [-3.94, -7.9, 44.89], [-1.43, -3.43, 44.18], [-10.97, -8.21, 43.49], [-13.35, -7.46, 42.83], [-2.2, -4.92, 42.15], [-10.69, -0.54, 41.4], [-3.24, -8.91, 40.8], [-11.69, -4.46, 39.99], [-5.49, -5.57, 39.38], [-12.69, -8.39, 38.67], [-12.52, -5.88, 37.98], [-3.98, -5.13, 37.32], [-13.46, -9.87, 36.64], [-4.96, -9.14, 35.89], [-4.8, -6.58, 35.29], [-12.02, -9.41, 34.48], [-11.9, -6.89, 33.87], [-3.32, -6.06, 33.16], [-3.15, -3.55, 32.47], [-4.32, -10.08, 31.81], [-4.09, -7.55, 31.13], [-1.66, -3.17, 30.38], [-11.2, -7.9, 29.78], [-2.65, -6.98, 29.03], [-2.6, -4.49, 28.37], [-14.53, -10.85, 27.72], [-3.41, -8.31, 26.98], [-11.96, -4.12, 26.29], [-0.87, -1.52, 25.98], [-13.11, -8.38, 24.74], [-12.69, -5.76, 24.48]], "relaxed_positions_A": [[-10.92, -7.28, 6.75], [-9.1, -5.47, 6.82], [-9.1, -5.46, 9.3], [-10.92, -7.28, 9.3], [-10.92, -7.28, 11.88], [-9.1, -5.46, 11.88], [-9.1, -5.46, 14.45], [-10.92, -7.28, 14.45], [-10.92, -7.28, 17.03], [-9.1, -5.46, 17.03], [-9.1, -5.47, 19.56], [-10.94, -7.27, 19.6], [-10.89, -7.34, 22.14], [-9.13, -5.5, 21.93], [-10.92, -3.64, 6.75], [-9.1, -1.82, 6.82], [-9.1, -1.82, 9.3], [-10.92, -3.64, 9.3], [-10.92, -3.64, 11.88], [-9.1, -1.82, 11.88], [-9.1, -1.82, 14.45], [-10.92, -3.64, 14.45], [-10.92, -3.64, 17.03], [-9.1, -1.82, 17.03], [-9.1, -1.82, 19.62], [-10.91, -3.64, 19.64], [-10.89, -3.67, 22.22], [-9.09, -1.8, 22.28], [-7.28, -7.28, 6.75], [-5.46, -5.47, 6.82], [-5.46, -5.46, 9.3], [-7.28, -7.28, 9.3], [-7.28, -7.28, 11.88], [-5.46, -5.46, 11.88], [-5.46, -5.46, 14.45], [-7.28, -7.28, 14.45], [-7.28, -7.28, 17.03], [-5.46, -5.46, 17.03], [-5.45, -5.46, 19.6], [-7.25, -7.3, 19.63], [-7.34, -7.22, 22.23], [-5.43, -5.46, 22.07], [-7.28, -3.64, 6.75], [-5.46, -1.82, 6.82], [-5.46, -1.82, 9.3], [-7.28, -3.64, 9.3], [-7.28, -3.64, 11.88], [-5.46, -1.82, 11.88], [-5.46, -1.82, 14.45], [-7.28, -3.64, 14.45], [-7.28, -3.64, 17.03], [-5.46, -1.82, 17.03], [-5.46, -1.83, 19.56], [-7.29, -3.63, 19.59], [-7.19, -3.68, 22.11], [-5.5, -1.83, 21.99], [-10.92, -10.92, 6.75], [-9.1, -9.11, 6.82], [-9.1, -9.1, 9.3], [-10.92, -10.92, 9.3], [-7.28, 0.0, 11.88], [-9.1, -9.1, 11.88], [-9.1, -9.1, 14.45], [-7.28, 0.0, 14.45], [-7.28, 0.0, 17.03], [-9.1, -9.1, 17.03], [-9.11, -9.09, 19.58], [-7.28, -0.02, 19.62], [-10.89, -10.88, 22.19], [-9.1, -9.09, 22.05], [-3.64, -7.28, 6.75], [-12.74, -5.47, 6.82], [-1.82, -5.46, 9.3], [-3.64, -7.28, 9.3], [-3.64, -7.28, 11.88], [-1.82, -5.46, 11.88], [-1.82, -5.46, 14.45], [-3.64, -7.28, 14.45], [-3.64, -7.28, 17.03], [-12.74, -5.46, 17.03], [-1.82, -5.45, 19.63], [-3.65, -7.28, 19.63], [-3.68, -7.28, 22.17], [-1.82, -5.45, 22.23], [-3.64, -3.64, 6.75], [-1.82, -1.82, 6.82], [-1.82, -1.82, 9.3], [-3.64, -3.64, 9.3], [-3.64, -3.64, 11.88], [-1.82, -1.82, 11.88], [-1.82, -1.82, 14.45], [-3.64, -3.64, 14.45], [-3.64, -3.64, 17.03], [-1.82, -1.82, 17.03], [-1.81, -1.83, 19.6], [-3.62, -3.65, 19.64], [-3.64, -3.55, 22.25], [-1.74, -1.84, 22.01], [-7.28, -10.92, 6.75], [-5.46, -9.11, 6.82], [-5.46, -9.1, 9.3], [-7.28, -10.92, 9.3], [-3.64, 0.0, 11.88], [-5.46, -9.1, 11.88], [-5.46, -9.1, 14.45], [-3.64, 0.0, 14.45], [-3.64, 0.0, 17.03], [-5.46, -9.1, 17.03], [-5.47, -9.1, 19.61], [-7.27, -10.9, 19.57], [-3.73, -0.03, 22.06], [-5.49, -9.12, 22.23], [-3.64, -10.92, 6.75], [-12.74, -9.11, 6.82], [-12.74, -9.1, 9.3], [-3.64, -10.92, 9.3], [0.0, 0.0, 11.88], [-12.74, -9.1, 11.88], [-12.74, -9.1, 14.45], [0.0, 0.0, 14.45], [0.0, 0.0, 17.03], [-12.74, -9.1, 17.03], [-12.74, -9.11, 19.57], [0.0, -0.0, 19.64], [-14.55, -10.92, 22.21], [-12.71, -9.13, 21.95], [-9.7, -1.8, 50.89], [-8.78, -6.97, 49.57], [-10.95, -5.72, 50.03], [-10.65, -3.33, 49.07], [-11.72, -9.66, 48.17], [-6.61, -3.36, 47.83], [-9.14, -2.96, 46.96], [-9.04, -0.42, 46.36], [-10.18, -6.79, 45.53], [-10.05, -4.26, 44.92], [-11.18, -10.72, 44.21], [-6.16, -4.57, 43.52], [-8.54, -3.82, 42.86], [-8.31, -1.28, 42.19], [-9.52, -7.83, 41.43], [-9.35, -5.27, 40.84], [-6.87, -0.82, 40.02], [-11.6, -1.93, 39.41], [-7.88, -4.75, 38.7], [-7.71, -2.24, 38.01], [-10.09, -1.49, 37.35], [-8.65, -6.23, 36.68], [-11.07, -5.5, 35.92], [-10.9, -2.95, 35.33], [-7.21, -5.77, 34.51], [-7.09, -3.25, 33.9], [-9.43, -2.42, 33.19], [-12.9, -10.84, 32.5], [-10.43, -6.44, 31.84], [-10.2, -3.91, 31.17], [-11.41, -10.46, 30.41], [-6.39, -4.26, 29.82], [-8.77, -3.38, 29.06], [-8.59, -0.89, 28.34], [-9.72, -7.37, 27.74], [-9.56, -4.84, 27.08], [-7.2, -0.57, 26.15], [-10.99, -8.85, 26.12], [-8.5, -4.73, 24.79], [-8.68, -2.05, 24.48], [-8.49, -9.08, 50.89], [-3.93, -3.33, 49.57], [-6.1, -2.08, 50.03], [-9.44, -10.61, 49.07], [-6.87, -6.02, 48.17], [-5.4, -10.64, 47.83], [-7.92, -10.24, 46.96], [-7.83, -7.7, 46.36], [-5.32, -3.15, 45.53], [-5.2, -0.62, 44.92], [-6.33, -7.08, 44.21], [-1.3, -0.93, 43.52], [-3.68, -0.18, 42.86], [-7.1, -8.56, 42.19], [-4.67, -4.19, 41.43], [-4.5, -1.63, 40.84], [-5.66, -8.1, 40.02], [-10.39, -9.22, 39.41], [-3.02, -1.11, 38.7], [-6.49, -9.52, 38.01], [-8.87, -8.77, 37.35], [-3.79, -2.59, 36.68], [-6.22, -1.86, 35.92], [-9.69, -10.23, 35.33], [-2.36, -2.13, 34.51], [-5.87, -10.53, 33.9], [-8.21, -9.7, 33.19], [-8.04, -7.2, 32.5], [-5.57, -2.8, 31.84], [-5.35, -0.27, 31.17], [-6.55, -6.81, 30.41], [-1.53, -0.62, 29.82], [-7.58, -10.73, 28.98], [-7.36, -8.23, 28.37], [-4.94, -3.62, 27.68], [-4.7, -1.12, 26.85], [-5.88, -7.67, 26.3], [-6.29, -5.02, 26.03], [-3.15, -1.05, 24.86], [-5.81, -9.49, 24.44], [-3.63, -5.44, 50.89], [-13.64, -10.61, 49.57], [-4.88, -9.36, 50.03], [-4.58, -6.97, 49.07], [-2.01, -2.38, 48.17], [-11.46, -7.0, 47.83], [-3.07, -6.6, 46.96], [-2.97, -4.06, 46.36], [-4.11, -10.43, 45.53], [-3.99, -7.9, 44.92], [-1.47, -3.44, 44.21], [-11.01, -8.21, 43.52], [-13.39, -7.46, 42.86], [-2.24, -4.92, 42.19], [-10.73, -0.55, 41.43], [-3.29, -8.91, 40.84], [-11.73, -4.46, 40.02], [-5.54, -5.58, 39.41], [-12.73, -8.39, 38.7], [-12.56, -5.88, 38.01], [-4.02, -5.13, 37.35], [-13.5, -9.87, 36.68], [-5.0, -9.14, 35.92], [-4.84, -6.59, 35.33], [-12.07, -9.42, 34.51], [-11.94, -6.89, 33.9], [-3.36, -6.06, 33.19], [-3.19, -3.56, 32.5], [-4.36, -10.09, 31.84], [-4.13, -7.55, 31.17], [-1.7, -3.17, 30.41], [-11.24, -7.9, 29.82], [-2.68, -6.98, 29.07], [-2.62, -4.5, 28.37], [-14.54, -10.83, 27.8], [-3.42, -8.3, 26.99], [-11.97, -4.13, 26.32], [-0.96, -1.51, 26.12], [-13.13, -8.38, 24.76], [-12.67, -5.74, 24.44]], "largest_force_eV_per_A": 0.051}, "notes_on_the_results": {"warnings": ["The slab of AgInSe₂ carries a field, by which its levels are put 0.21 eV higher at the interface than in its middle. The values are less sure for that."]}, "run_times": ["structure search with the learned potential PET-MAD and D3 (246 atoms): 494 s on 16 vCPUs (AMD EPYC).", "r²SCAN+rVV10 potentials and edges of a bulk crystal in our DFT code, 2 runs (2 to 8 atoms): 6 to 7 s each on 16 vCPUs (AMD EPYC, Intel Xeon).", "HSE06 band edges of a bulk crystal in our DFT code, 2 runs (2 to 8 atoms): 6 to 14 s each on 16 vCPUs (AMD EPYC, Intel Xeon).", "r²SCAN+rVV10 relaxation of a slab in our DFT code, 5 runs (120 to 246 atoms): 56 to 3,980 s each on 16 vCPUs (AMD EPYC, Intel Xeon).", "r²SCAN+rVV10 single point of a slab in our DFT code, 5 runs (120 to 246 atoms): 27 to 841 s each on 16 vCPUs (AMD EPYC, Intel Xeon)."]}